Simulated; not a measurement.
{"step": "cyclo[CH2CH2CH2CHCHCH]* → chd* + H*", "abbreviations": {"chd": "1,3-cyclohexadiene, C6H8"}, "face": "RuAl(100)", "method": "r²SCAN+rVV10 single points in two plane-wave PAW programs, our DFT code and VASP 6.6.1 (at 600 eV, mostly on its GW or hard potentials, with real-space projectors and from a rough start in RPBE), on a saddle and the minima on its two sides, as rev-vdW-DF2 made them from a learned potential's path. They share the slab of 84 atoms, the k-mesh and the smearing. Both values are without spin, so that they can be compared. rev-vdW-DF2 found no moment at the saddle, though r²SCAN may have a lower, magnetic state. The minima needn't be the lowest states of the reactants and products, and a star marks what is adsorbed. This tests the programs, and says nothing of the functional's own error.", "bonded": {"before": "C to 1 Al (×2)", "top": "C to 1 Al (×3); H to 1 Al", "after": "C to 1 Al (×3); H to 1 Al; H to 1 Ru"}, "top_above_the_minimum_before_it_eV": {"our DFT code": 1.074, "VASP": 1.065, "difference": "0.009 eV, 0.8% of their mean size"}, "top_above_the_minimum_after_it_eV": {"our DFT code": 1.127, "VASP": 1.134, "difference": "0.007 eV, 0.6% of their mean size"}, "run_times": ["r²SCAN+rVV10 single point on a slab in our DFT code, with a search for lower electronic states, 3 runs (99 atoms): 164 to 234 s each on 16 vCPUs (AMD EPYC)."]}